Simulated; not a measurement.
{"material": "P-6m2 WC(10-11) on P-3m1 SbTe(0001)", "family": "metals on semiconductors and insulators", "design": {"substrate": "SbTe", "film": "WC", "fit": 1}, "method": "Our DFT code. r²SCAN+rVV10 with PAW at 480 eV and a dipole correction, on two stoichiometric slabs that meet at one interface, in vacuum. A metal's slab is about 12 Å thick, and another's about 18 to 22 Å, or less in the densest crystals. The learned potential PET-MAD, with D3, thins the strained film, relaxes each slab's far face, and searches the placings of a few stored endings. It moves a magnetic metal, and some other magnets, only as a whole, and those thin as a usual metal does. For up to three pairs of endings, DFT then relaxes up to 6 Å on each side of the interface, with the rest of the film rigid, and the same atoms of each slab alone. The values are those of the pair with the highest work of separation less the cost of its two cuts, which is the potential's less what the bare slabs gain in DFT. Band edges are the unstrained bulk crystals' in HSE06, plus spin–orbit shifts from r²SCAN in VASP where an element is as heavy as Cu (in a magnet, only with Se, Br, Te or I). They are lined up by the atoms' potentials in each slab's middle, and followed to the interface along any field there. Where a metal's carriers enter r²SCAN's own bands, they are read just behind the relaxed atoms. The crystals were relaxed once beforehand in VASP's r²SCAN+rVV10, and PET-MAD ranked their faces.", "check_against_measurements": {"summary": "The barriers were compared with published measurements on 249 pairs, whatever face was measured and with a pair's two barriers related by its measured gap, and were 0.45 eV off for electrons and 0.53 for holes (root mean square), with the largest misses on wide gaps. Their differences between two substrates under one metal beat predicting none, though for electrons only narrowly without the gaps of over 5 eV, but those between two metals on one substrate didn't: they were 0.44 eV off against 0.38, though 70% of those measured at 0.2 eV or more had the right sign. The works were compared with those of 62 pairs, mostly from liquid drops on ceramics or glass and then raised by 28% (the median by which the solid metals' calculated surface energies exceed their liquids' measured surface tensions), and were 0.76 J/m² too high on average, most of all on nitrides, SiC and diamond, and their differences were worse than predicting none (1.04 against 0.54 J/m²). The dipole is unchecked. Where two metals' barriers were calculated to differ by 0.65 eV or more, the measured difference was typically a third of that, so a ranking of metals is the calculation's, and may not hold in real contacts. The 25 electron barriers that were calculated at 0.6 eV or less, with 1.5 eV or more for holes, were 0.5 eV too low on average. About a fifth of the library was added after this comparison: most of its magnets, ordered alloys and semimetals, every crystal of over 24 atoms, and those with Pr, Nd or a noble gas. Eleven electron barriers with those metals, seven of them Cr's, were then 0.77 eV off, or 0.43 without Cr on BN, which was 2.2 eV too low. Three more were stopped unfinished.", "properties": {"electron barrier": {"bar": "missed, with an error in a change of substrate of 0.63 eV, against a bar of 0.40 and 1.31 for predicting no change", "least_change_taken_as_resolved": "0.65 eV"}, "hole barrier": {"bar": "missed, with an error in a change of substrate of 0.80 eV, against a bar of 0.40 and 1.71 for predicting no change", "least_change_taken_as_resolved": "0.8 eV"}}, "failed": {"a barrier's change between two metals on one substrate": "an error of 0.44 eV, against a bar of 0.40 and 0.38 for predicting no change", "work of separation": "an error in a change of 1.04 J/m², against a bar of 0.45 and 0.54 for predicting no change"}}, "known_limit": "Against measurements of liquid metals on crystals with a gap, this method's works of separation did worse than predicting no change. They are those of ideal, clean faces, and can be many times the measured ones, above all on diamond, SiC and nitrides.", "no_result": "The band edges of bulk SbTe couldn't be calculated, so no DFT was run on the interface. The electrons did not reach self-consistency.", "run_times": ["structure search with the learned potential PET-MAD and D3 (132 atoms): 108 s on 16 vCPUs (Intel Xeon).", "r²SCAN+rVV10 potentials and edges of a bulk crystal in our DFT code (12 atoms): 6 s on 16 vCPUs (AMD EPYC).", "HSE06 band edges of a bulk crystal in our DFT code (12 atoms): 38 s on 16 vCPUs (AMD EPYC).", "a step, with no result: 763 s on 16 vCPUs (AMD EPYC)."]}